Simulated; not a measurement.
{"formula": "Ra4CaCu2O6(CO3)", "space_group": "Amm2", "property": "effective masses", "method": {"name": "r²SCAN without spin–orbit coupling or phonons, as the bare bands' conductivity masses, averaged over each edge's carriers at 300 K", "program": "The DFT code and BoltzTraP2 26.3.1"}, "notes": ["A carrier's mass is the harmonic mean over directions.", "The distance to the next band is the least at one k-point, among the states within 0.1 eV of the edge.", "Spin–orbit coupling on its heavy atoms can change the masses markedly.", "Values are capped at 50 mₑ. A heavier mass is only rough, and the interpolation's noise can make it far too light.", "Coordinates of k are in the reciprocal axes of the conventional cell.", "The remaining notes are on the crystal's structure and ground state.", "Nearly all the compounds of Ra from which the hull is built are copies of like elements' compounds, so a missing competing phase is likelier than usual."], "caution": "Some of these results are doubtful; see the notes after them.", "structure": {"cell": {"a": 8.304, "b": 8.18, "c": 8.409}, "sites": [["Ra", "8f", 0.2376, 0.2471, 0], ["Ca", "2a", 0, 0, 0.2545], ["Cu", "2a", 0, 0, 0.7506], ["Cu", "2b", 0.5, 0, 0.2647], ["C", "2b", 0.5, 0, 0.7803], ["O", "2a", 0, 0, 0.5305], ["O", "2a", 0, 0, 0.9729], ["O", "2b", 0.5, 0, 0.9343], ["O", "4c", 0.2826, 0, 0.2617], ["O", "4c", 0.3644, 0, 0.7061], ["O", "4d", 0, 0.2241, 0.7508]], "relaxed_in": "r²SCAN", "starting_structure": "a guess, made by putting other elements into another crystal's structure, with its cell estimated from like compounds, by learned potentials and a fit to DFT's volumes"}, "values": {"electron_mass_mₑ": 1.1, "electron_masses_by_direction_mₑ": {"along b": 0.71, "along c": 0.75, "along a": "over 50"}, "electron_density_of_states_mass_mₑ": 2.1, "effective_density_of_conduction_states_at_300_K_per_cm3": 7.5e+19, "conduction_bottom_at": "zone-boundary point k = (0.5, 0, 1)", "distance_to_the_next_conduction_band_eV": 2.7, "hole_mass_mₑ": 4.0, "hole_masses_by_direction_mₑ": {"along b": 3.0, "along c": 3.0, "along a": 11}, "hole_density_of_states_mass_mₑ": 5.7, "effective_density_of_valence_states_at_300_K_per_cm3": 3.5e+20, "valence_top_at": "zone-boundary point k = (0.5, 0, 0)", "distance_to_the_next_valence_band_eV": 0.02}, "ground_state": {"method": "r²SCAN", "program": "dft", "energy_above_hull_meV_per_atom": 0, "magnetic_order": "none"}, "notes_on_the_results": {"notes": ["Electrons, whose edge lies at the zone-boundary point k = (0.5, 0, 1): 0.71 mₑ along b, 0.75 along c and 300 along a, with a harmonic mean of 1.09. Their density-of-states mass, with all bands and valleys, is 2.07 mₑ. At the edge's own wavevector, the next band lies 3.14 eV higher. Among the states within 0.1 eV of the edge, that vertical distance falls to about 2.70 eV.", "The gap of these bands, 0.45 eV, is well under HSE06's with spin–orbit coupling, 1.91, but HSE06 can overstate the gaps of such compounds, so either may be the nearer.", "The remaining notes are on the crystal's structure and ground state.", "In r²SCAN, a gap as narrow as this crystal's is often half the real one, or less."], "on_the_method": {"known_error": "We have no test on bands as narrow as its holes', whose masses depend strongly on the functional, and whose real carriers often hop as small polarons."}}, "run_times": {"this_property": ["r²SCAN single point with band energies, 5 runs (17 atoms, 96 k-points): from 31 s (bands at 42 k-points) to 2.2 min (bands at 320 k-points) on 16 vCPUs (Intel Xeon), summing to 7.7 min.", "BoltzTraP2, band interpolation and Boltzmann transport (17 atoms, 3 bands, 501 irreducible k-points): 3 s on 4 vCPUs (AMD EPYC).", "Together these used 2.0 vCPU-hours."]}}